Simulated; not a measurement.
{"material": "P4/mmm CoPt(001) on I4/mmm Sr₂ZnN₂(001)", "family": "metals on semiconductors and insulators", "design": {"substrate": "Sr2ZnN2", "film": "CoPt", "fit": 1}, "method": "Our DFT code. r²SCAN+rVV10 with PAW at 480 eV and a dipole correction, on two stoichiometric slabs that meet at one interface, in vacuum. A metal's slab is about 12 Å thick, and another's about 18 to 22 Å, or less in the densest crystals. The learned potential PET-MAD, with D3, thins the strained film, relaxes each slab's far face, and searches the placings of a few stored endings. It moves a magnetic metal, and some other magnets, only as a whole, and those thin as a usual metal does. For up to three pairs of endings, DFT then relaxes up to 6 Å on each side of the interface, with the rest of the film rigid, and the same atoms of each slab alone. The values are those of the pair with the highest work of separation less the cost of its two cuts, which is the potential's less what the bare slabs gain in DFT. Band edges are the unstrained bulk crystals' in HSE06, plus spin–orbit shifts from r²SCAN in VASP where an element is as heavy as Cu (in a magnet, only with Se, Br, Te or I). They are lined up by the atoms' potentials in each slab's middle, and followed to the interface along any field there. Where a metal's carriers enter r²SCAN's own bands, they are read just behind the relaxed atoms. The crystals were relaxed once beforehand in VASP's r²SCAN+rVV10, and PET-MAD ranked their faces.", "check_against_measurements": {"summary": "The barriers were compared with published measurements on 249 pairs, whatever face was measured and with a pair's two barriers related by its measured gap, and were 0.45 eV off for electrons and 0.53 for holes (root mean square), with the largest misses on wide gaps. Their differences between two substrates under one metal beat predicting none, though for electrons only narrowly without the gaps of over 5 eV, but those between two metals on one substrate didn't: they were 0.44 eV off against 0.38, though 70% of those measured at 0.2 eV or more had the right sign. The works were compared with those of 62 pairs, mostly from liquid drops on ceramics or glass and then raised by 28% (the median by which the solid metals' calculated surface energies exceed their liquids' measured surface tensions), and were 0.76 J/m² too high on average, most of all on nitrides, SiC and diamond, and their differences were worse than predicting none (1.04 against 0.54 J/m²). The dipole is unchecked. Where two metals' barriers were calculated to differ by 0.65 eV or more, the measured difference was typically a third of that, so a ranking of metals is the calculation's, and may not hold in real contacts. The 25 electron barriers that were calculated at 0.6 eV or less, with 1.5 eV or more for holes, were 0.5 eV too low on average. About a fifth of the library was added after this comparison: most of its magnets, ordered alloys and semimetals, every crystal of over 24 atoms, and those with Pr, Nd or a noble gas. Eleven electron barriers with those metals, seven of them Cr's, were then 0.77 eV off, or 0.43 without Cr on BN, which was 2.2 eV too low. Three more were stopped unfinished.", "properties": {"electron barrier": {"bar": "missed, with an error in a change of substrate of 0.63 eV, against a bar of 0.40 and 1.31 for predicting no change", "least_change_taken_as_resolved": "0.65 eV"}, "hole barrier": {"bar": "missed, with an error in a change of substrate of 0.80 eV, against a bar of 0.40 and 1.71 for predicting no change", "least_change_taken_as_resolved": "0.8 eV"}}, "failed": {"a barrier's change between two metals on one substrate": "an error of 0.44 eV, against a bar of 0.40 and 0.38 for predicting no change", "work of separation": "an error in a change of 1.04 J/m², against a bar of 0.45 and 0.54 for predicting no change"}}, "known_limit": "Against measurements of liquid metals on crystals with a gap, this method's works of separation did worse than predicting no change. They are those of ideal, clean faces, and can be many times the measured ones, above all on diamond, SiC and nitrides. Our DFT code often warns that a k-mesh, which is shifted off Γ, lacks the crystal's symmetry. For 107 bulk crystals with that warning, the HSE06 gaps were within 0.1 eV of VASP's. Its effect on the slabs is untested.", "no_result": "The electrons did not reach self-consistency.", "run_times": ["structure search with the learned potential PET-MAD and D3 (36 atoms): 68 s on 16 vCPUs (Intel Xeon).", "r²SCAN+rVV10 potentials and edges of a bulk crystal in our DFT code (5 atoms): 4 s on 16 vCPUs (AMD EPYC).", "HSE06 band edges of a bulk crystal in our DFT code (5 atoms): 6 s on 16 vCPUs (AMD EPYC).", "r²SCAN+rVV10 relaxation of a slab in our DFT code, 3 runs (36 atoms): 4,445 to 12,931 s each on 16 vCPUs (Intel Xeon).", "r²SCAN+rVV10 single point of a slab in our DFT code, with no result: 5,759 s on 16 vCPUs (Intel Xeon).", "r²SCAN+rVV10 relaxation of a slab in our DFT code, 4 runs (16 to 36 atoms): 20 to 465 s each on 16 vCPUs (AMD EPYC, Intel Xeon).", "r²SCAN+rVV10 single point of a slab in our DFT code, 4 runs (16 to 36 atoms): 14 to 414 s each on 16 vCPUs (AMD EPYC, Intel Xeon)."]}